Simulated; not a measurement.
{"formula": "Ag(AsF6)2", "space_group": "P-1", "property": "magnetic ground state among collinear orders", "method": {"name": "r²SCAN+rVV10", "program": "dft", "known_error": "On insulators without a U in our tests, it told rightly whether a magnet has a net moment or is an antiferromagnet in 124 of 135, missed measured ordered moments by 0.4 μB on average, and gave an order to 9 of 22 that really have none. Its competing phases and elements may have used one too. Put on one zero, their energies agreed within 0.13 meV per atom in nine of ten, but about one magnetic run in fifty ended in another state."}, "notes": ["The moments are spins alone, and a site's is that within a sphere whose radius is about 0.4 of its atom's shortest bond.", "A label such as F3 counts that element's sites, in the structure's order.", "Without a U, the gap in r²SCAN+rVV10 of a compound with moments on an open d shell can be several times too narrow."], "caution": "Some of these results are doubtful; see the notes after them.", "structure": {"cell": {"a": 4.98, "b": 5.142, "c": 8.286, "alpha": 75.84, "beta": 88.8, "gamma": 67.5}, "sites": [["Ag", "1a", 0, 0, 0], ["As", "2i", 0.2451, 0.5225, 0.7332], ["F", "2i", 0.1174, 0.271, 0.2671], ["F", "2i", 0.1862, 0.2899, 0.6383], ["F", "2i", 0.2154, 0.2889, 0.9359], ["F", "2i", 0.2946, 0.7476, 0.5606], ["F", "2i", 0.3119, 0.7319, 0.8654], ["F", "2i", 0.3842, 0.688, 0.2285]], "relaxed_in": "r²SCAN+rVV10", "starting_structure": "a guess, made by putting other elements into another crystal's structure, and relaxing or resizing it with learned potentials"}, "values": {"magnetic_order": "ferromagnetic", "kind_of_order_is_decided_in_this_method": false, "net_moment_μB_per_formula_unit": 1.0, "magnetisation_T": 0.062, "site_moments_μB": {"Ag": 0.61, "F3": 0.08, "F5": 0.08}, "list_of_orders": [{"order": "parallel spins", "energy_meV_per_magnetic_atom": 0}, {"order": "spins opposed in none of the Ag–Ag pairs at 4.98 Å, none at 5.14 Å and all at 8.29 Å", "energy_meV_per_magnetic_atom": 0.0}, {"order": "spins opposed in all of the Ag–Ag pairs at 4.98 Å, none at 5.14 Å and none at 8.29 Å", "energy_meV_per_magnetic_atom": 0.3}, {"order": "spins opposed in all of the Ag–Ag pairs at 4.98 Å, none at 5.14 Å and all at 8.29 Å", "energy_meV_per_magnetic_atom": 0.3}]}, "ground_state": {"method": "r²SCAN+rVV10", "program": "dft", "energy_above_hull_meV_per_atom": 0}, "notes_on_the_results": {"notes": ["By their coarse meshes of k-points, the list's energies can be several meV off.", "The lowest orders that were compared lie within 1 meV per magnetic atom of each other, so in this method the crystal would order only below about 10 K, if at all, unless other pairs of spins couple more strongly.", "The magnetic order is undecided, since the lowest states are too close to rank with confidence. One of them has opposed spins and no net moment, and the values are for another.", "This is the lowest state found from nine collinear starts. The list's distances and energies, per Ag, are from rougher runs with fewer k-points, on the structure relaxed from parallel spins. With the full k-points, and relaxed only where that promised a gain, the best other state lies within 0.1 meV per Ag of it. In the rougher runs, an opposed order at +0.5 meV per Ag has a gap in r²SCAN+rVV10 that is 0.12 eV wider than parallel spins'. The list leaves out further states, from +0.5 up."]}}